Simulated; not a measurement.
{"formula": "Lu3TaO7", "space_group": "P-1", "property": "band gap", "method": {"name": "HSE06, without phonons or spin–orbit coupling, but for the values that name the coupling", "program": "dft"}, "notes": ["The change that spin–orbit coupling makes to the gap is from HSE06 made self-consistent with it.", "Coordinates of k are in the reciprocal axes of the conventional cell."], "values": {"band_gap_eV": 5.09, "gap_type": "indirect, but nearly direct", "valence_top_at": "Γ", "conduction_bottom_at": "zone-boundary point k = (0.5, 0, 0)", "least_direct_gap_eV": 5.11, "least_direct_gap_at": "Γ", "band_gap_with_spin_orbit_eV": 5.02, "gap_type_with_spin_orbit": "direct, or nearly so", "least_direct_gap_with_spin_orbit_eV": 5.02}, "structure": {"cell": {"a": 6.235, "b": 6.353, "c": 7.437, "alpha": 73.27, "beta": 89.65, "gamma": 82.18}, "sites": [["Lu", "2i", 0.2647, 0.4613, 0.3851], ["Lu", "2i", 0.2681, 0.4525, 0.8939], ["Lu", "2i", 0.4549, 0.9926, 0.7492], ["Ta", "1a", 0, 0, 0], ["Ta", "1b", 0, 0, 0.5], ["O", "2i", 0.0734, 0.6635, 0.1096], ["O", "2i", 0.0797, 0.6753, 0.5471], ["O", "2i", 0.095, 0.9513, 0.7629], ["O", "2i", 0.2939, 0.0684, 0.0204], ["O", "2i", 0.2944, 0.0735, 0.4465], ["O", "2i", 0.4448, 0.3457, 0.6659], ["O", "2i", 0.463, 0.3605, 0.1593]], "relaxed_in": "r²SCAN", "starting_structure": "a guess, made by putting other elements into another crystal's structure, and relaxing or resizing it with learned potentials"}, "ground_state": {"method": "r²SCAN", "program": "dft", "energy_above_hull_meV_per_atom": 8, "band_gap_eV": 3.8, "band_gap_with_spin_orbit_eV": 3.63, "magnetic_order": "none"}, "notes_on_the_results": {"on_the_method": {"known_error": "In our tests on 35 oxides of early transition metals to which it gave over 4 eV, HSE06's gap was always wider than the measured one, mostly an edge of absorption, by 1.0 eV on average."}}, "run_times": {"this_property": ["HSE06 single point with band energies, 2 runs (22 atoms, 18 k-points): 28 s (bands at 1 k-point) and 39 s (bands at 7 k-points) on 16 vCPUs (AMD EPYC).", "HSE06+SOC single point with band energies (22 atoms, 18 k-points, bands at 1 k-point): 2.5 min on 32 vCPUs (AMD EPYC).", "Together these used 99 vCPU-minutes."]}}